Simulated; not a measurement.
{"formula": "BaCuO2Cl", "space_group": "Cmcm", "property": "orbital make-up of the electronic states", "method": {"name": "r²SCAN, with Löwdin's projections of the states", "program": "our DFT code", "known_error": "In our tests on 61 crystals, our DFT code and VASP agreed within 0.05 eV on a centre and 1 point on a share nine times in ten, but another choice of orbitals often changes a share by 10 to 60% of itself, and typically moves a centre by 0.1 eV, or by 0.3 for an early metal's d and 0.7 for a metal's p."}, "notes": ["Our DFT code projects the states on free atoms' orbitals, made orthogonal by Löwdin's method, and our own script averages over energy, so counts and shares are approximate.", "A shell's centre is the mean energy of the middle 80% of its filled states, over all its element's atoms, and its marks are the means around their 10% and 90% points. Its count includes its share of the bonds, so a formally empty shell has one too.", "What a shell has below the lowest energy that is counted, as in the 2s bands of N, O and F, is left out, so its count can be short.", "Energies are from the valence-band top, and states are counted down to −12 eV, or −17 for Ba 5p. A shell may have gaps between its marks, so its centre is a mean and needn't be a level. Weight in a distant band can pull a mark far out, and the centre too.", "The shares of the highest filled and the lowest empty state are means over any states that are degenerate with them. Those within 0.3 eV can differ, since a flatter band nearby can outweigh that state.", "The rest of the states lies in shells that aren't named, such as most elements' outer s, or in no orbital, as between the atoms. Most metals' empty p shells aren't projected on, so their neighbours' counts and shares take in part of that weight.", "The empty d shell of Ba is projected on for the shares, and not for the counts.", "The d shell of Ba is wide enough to take in part of the neighbours' states, so its weight in the filled states can be too high.", "These states are calculated without spin–orbit coupling, which would split Ba 5p.", "The remaining notes are on the crystal's structure and ground state.", "In our tests on oxides and fluorides of Cu or Ag that is beyond divalent, the gap in r²SCAN was typically 45 to 65% narrower than HSE06's, which may itself be too wide."], "structure": {"cell": {"a": 5.696, "b": 13.512, "c": 5.343}, "sites": [["Ba", "4c", 0, 0.1297, 0.25], ["Cu", "4c", 0, 0.4949, 0.25], ["O", "8e", 0.2842, 0, 0], ["Cl", "4c", 0, 0.743, 0.25]], "relaxed_in": "r²SCAN", "starting_structure": "a guess, made by putting other elements into another crystal's structure, and relaxing or resizing it with learned potentials"}, "values": {"filled_shells": {"Ba 5p": {"electrons_per_atom": 5.9, "centre_eV": -10.87, "lower_mark_eV": -11.0, "upper_mark_eV": -10.2}, "Cu 3d": {"electrons_per_atom": 9.0, "centre_eV": -3.02, "lower_mark_eV": -5.3, "upper_mark_eV": -1.0}, "O 2p": {"electrons_per_atom": 5.1, "centre_eV": -2.64, "lower_mark_eV": -5.3, "upper_mark_eV": -0.6}, "Cl 3p": {"electrons_per_atom": 5.8, "centre_eV": -1.9, "lower_mark_eV": -2.5, "upper_mark_eV": -1.3}}, "shares_within_0.3_eV_of_the_valence_band_top_percent": {"O 2p": 61, "Cu 3d": 32, "Ba 5d": 2, "Cl 3p": 2, "the rest": 3}, "shares_within_0.3_eV_of_the_conduction_band_bottom_percent": {"O 2p": 49, "Cu 3d": 40, "Ba 5d": 4, "the rest": 7}, "shares_of_the_highest_filled_state_percent": {"O 2p": 64, "Cu 3d": 29, "Cl 3p": 4, "Ba 5d": 1, "the rest": 3}, "shares_of_the_lowest_empty_state_percent": {"O 2p": 46, "Cu 3d": 41, "Ba 5d": 5, "the rest": 7}}, "ground_state": {"method": "r²SCAN", "program": "our DFT code", "energy_above_hull_meV_per_atom": 0, "magnetic_order": "none"}, "notes_on_the_results": {"notes": ["The highest energy at which Ba 5p holds most of the states is −10.61 eV, and the next band begins 4.65 eV above that."]}, "run_times": {"this_property": ["Our DFT code, r²SCAN single point with density of states, 2 runs (10 atoms, 5×5×5 k-mesh, 11×11×11 k-mesh for the density of states): 33 to 35 s each on 16 vCPUs (Intel Xeon).", "Of these, the runs added for the analysis of the shells (methods run: r²SCAN) used 9.3 vCPU-minutes.", "Of these, the runs added for the analysis of the band edges (methods run: r²SCAN) used 8.8 vCPU-minutes.", "A calculation may also rest on runs that weren't added for it."]}}